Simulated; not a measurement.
{"formula": "Gd5In3O", "space_group": "I4/mcm", "property": "Bader charges", "method": {"name": "r²SCAN, with Bader's analysis of the density", "program": "our DFT code", "known_error": "In our tests on over 100 crystals, our DFT code's and VASP's mean charges of an element differed by 0.01 e in the median, and by about 0.3 e at most, in perchlorates, where our DFT code's match a calculation with all the electrons."}, "notes": ["Sites are numbered by element in the order of the structure's list, and are given only where an element's atoms differ by 0.05 e or more.", "A Bader charge is not an oxidation state: in a salt it's usually smaller, and in an alloy it also counts how the atoms share the space.", "Our own script averages the atoms' charges, and gives any maximum of the density on a bond between two like atoms of a non-metal or metalloid to those atoms.", "Electrons between the atoms, as in an electride, count as an atom's unless the density has a maximum there.", "The remaining notes are on the crystal's structure and ground state.", "r²SCAN can choose the wrong magnetic order in a metal."], "caution": "The crystal's structure or ground state is in some doubt; see the notes after the results.", "structure": {"cell": {"a": 8.217, "c": 14.377}, "sites": [["Gd", "4c", 0, 0, 0], ["Gd", "16l", 0.1541, 0.6541, 0.155], ["In", "4a", 0, 0, 0.25], ["In", "8h", 0.3677, 0.8677, 0], ["O", "4b", 0, 0.5, 0.25]], "relaxed_in": "r²SCAN", "starting_structure": "a guess, made by putting other elements into another crystal's structure, and relaxing or resizing it with learned potentials"}, "values": {"mean_charges_e": {"Gd": 1.38, "In": -1.83, "O": -1.42}, "charges_of_unlike_sites_e": {"Gd1": 1.29, "Gd2": 1.4, "In1": -2.11, "In2": -1.68}, "mean_basin_volumes_Å3": {"Gd": 21.6, "In": 40.3, "O": 13.7}}, "ground_state": {"method": "r²SCAN", "program": "our DFT code", "energy_above_hull_meV_per_atom": 0, "magnetic_order": "antiferromagnetic"}, "notes_on_the_results": {"notes": ["The remaining notes are on the crystal's structure and ground state.", "In its magnetic order, a distortion shifts atoms by up to 0.01 Å, which is averaged out in the structure that is given."]}, "run_times": {"this_property": ["Our DFT code, r²SCAN single point with Bader charges (36 atoms, 100 k-points, spin-polarised): 4.6 min on 16 vCPUs (AMD EPYC)."]}}